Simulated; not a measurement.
{"step": "SiH2F2* → SiHF2* + H*", "face": "PtSi(011)", "method": "r²SCAN+rVV10 single points in two plane-wave PAW programs, our DFT code and VASP 6.6.1 (at 600 eV, mostly on its GW or hard potentials, with real-space projectors and from a rough start in RPBE), on a saddle and the minima on its two sides, as rev-vdW-DF2 made them from a learned potential's path. They share the slab of 96 atoms, the k-mesh and the smearing. Both values are without spin, so that they can be compared. rev-vdW-DF2 found no moment at the saddle, though r²SCAN may have a lower, magnetic state. The minima needn't be the lowest states of the reactants and products, and a star marks what is adsorbed. This tests the programs, and says nothing of the functional's own error.", "bonded": {"before": "no bond to the slab", "top": "Si to 1 Si; H to 1 Si", "after": "Si to 1 Si; H to 1 Si"}, "top_above_the_minimum_before_it_eV": {"our DFT code": 0.215, "VASP": 0.225, "difference": "0.010 eV, 4.5% of their mean size"}, "top_above_the_minimum_after_it_eV": {"our DFT code": 1.813, "VASP": 1.821, "difference": "0.008 eV, 0.4% of their mean size"}, "run_times": ["r²SCAN+rVV10 single point on a slab in our DFT code, with a search for lower electronic states, 3 runs (101 atoms): 204 to 650 s each on 16 vCPUs (AMD EPYC, Intel Xeon)."]}